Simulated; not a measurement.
{"series": "Adsorption of the compounds MCl4 on hydroxylated wurtzite ZnO(10-10), with 3.0 terminal OH, 3.0 bridging OH and 3.0 H₂O per nm², beyond DFT", "what_changes": "the central atom M", "about": "These values are gathered from the members' own records, and the series may have further members that aren't given here. A pair of members is compared in the methods that have both. The methods disagree on it if two put it in opposite orders, each by more than any stated margin, and it's otherwise too close to tell if one is within that margin. Signs are counted likewise. A percentage is null where the mean size is within the margin. Agreement between methods doesn't show that they're right.", "quantities": [{"quantity": "adsorption energy, in eV", "methods_and_checks": ["Plane-wave PAW DFT, with one adsorbate in a periodic slab's cell. A learned potential proposed the poses, r²SCAN+rVV10 relaxed the best, and the other functionals took its lowest structure, which they relaxed again on metals and left as it was elsewhere, so another form may be lower in them. Each value is for the lowest structure found in which the adsorbate stays whole, counted from the clean slab and the free adsorbate, and is negative for binding. A member that reacted in every start, or in effect in its lowest structure, is missing. Reactions weren't searched for and no barrier was calculated, so a member with no remark on a lower product may be only metastable too. Members can also differ in their cell, as each one's coverage shows, and unlike surfaces in their slab's thickness and in how fully they're ended. The methods beyond DFT are single points on r²SCAN+rVV10's structures. The RPA takes the whole slab and PBEsol's orbitals, and rSE adds renormalised single excitations. A CCSD(T)-corrected value is RPA+rSE's on the slab, or failing that r²SCAN+rVV10's, plus CCSD(T)'s difference from it on a capped cluster."], "members": [{"member": "SiCl4", "note": "0.7 per nm²; Si bonded to the surface's O at 1.75 Å, hydrogen-bonded, with 1 Si–Cl bond much stretched, with 1 O–H bond of the slab opened; the search also met a lower product of a reaction, at -1.76 eV in r²SCAN+rVV10; in r²SCAN+rVV10 its class is unchecked against measurements; its own record has a doubt; in RPA+rSE its class is unchecked against measurements; a value beyond DFT has a doubt", "RPA+rSE": -0.76, "RPA": -0.27, "r²SCAN+rVV10": -0.87, "rev-vdW-DF2": -0.37, "RPBE-D3": -0.18, "HSE06-D3": -0.86, "ωB97M-V": -0.94}, {"member": "TiCl4", "note": "0.7 per nm²; Ti bonded to the surface's O at 1.69 Å, hydrogen-bonded, with 1 Ti–Cl bond much stretched, with 1 Zn–O and 2 O–H bonds of the slab opened; in r²SCAN+rVV10 its class is unchecked against measurements; its own record has a doubt; in RPA+rSE its class is unchecked against measurements", "RPA+rSE": -1.86, "RPA": -1.76, "r²SCAN+rVV10": -2.02, "rev-vdW-DF2": -1.55, "RPBE-D3": -1.67, "HSE06-D3": -2.15, "ωB97M-V": -2.19}, {"member": "HfCl4", "note": "0.7 per nm²; Hf bonded to the surface's O at 2.08 Å, hydrogen-bonded, with 1 O–H bond of the slab opened; in r²SCAN+rVV10 its class is unchecked against measurements; in RPA+rSE its class is unchecked against measurements", "RPA+rSE": -2.38, "RPA": -1.94, "r²SCAN+rVV10": -2.37, "rev-vdW-DF2": -1.7, "RPBE-D3": -1.7, "HSE06-D3": -2.34, "ωB97M-V": -2.52}], "agreement": {"margin": 0.05, "all methods": {"on_each_member's_sign": {"agree": 3, "disagree": 0}, "on_each_pair's_order": {"agree": 2, "disagree": 0, "too_close_to_tell": 1}}, "RPA against RPA+rSE": {"on_each_member's_sign": {"agree": 3, "disagree": 0}, "on_each_pair's_order": {"agree": 3, "disagree": 0}, "mean_difference": 0.343, "mean_absolute_difference_as_percent_of_the_mean_size": 20.6, "mean_absolute_difference_in_changes_between_members_as_percent_of_their_mean_size": 24.1}, "r²SCAN+rVV10 against RPA+rSE": {"on_each_member's_sign": {"agree": 3, "disagree": 0}, "on_each_pair's_order": {"agree": 3, "disagree": 0}, "mean_difference": -0.0867, "mean_absolute_difference_as_percent_of_the_mean_size": 5.6, "mean_absolute_difference_in_changes_between_members_as_percent_of_their_mean_size": 10.5}, "rev-vdW-DF2 against RPA+rSE": {"on_each_member's_sign": {"agree": 3, "disagree": 0}, "on_each_pair's_order": {"agree": 3, "disagree": 0}, "mean_difference": 0.46, "mean_absolute_difference_as_percent_of_the_mean_size": 27.6, "mean_absolute_difference_in_changes_between_members_as_percent_of_their_mean_size": 22.8}, "RPBE-D3 against RPA+rSE": {"on_each_member's_sign": {"agree": 3, "disagree": 0}, "on_each_pair's_order": {"agree": 2, "disagree": 0, "too_close_to_tell": 1}, "mean_difference": 0.483, "mean_absolute_difference_as_percent_of_the_mean_size": 29.0, "mean_absolute_difference_in_changes_between_members_as_percent_of_their_mean_size": 30.2}, "HSE06-D3 against RPA+rSE": {"on_each_member's_sign": {"agree": 3, "disagree": 0}, "on_each_pair's_order": {"agree": 3, "disagree": 0}, "mean_difference": -0.117, "mean_absolute_difference_as_percent_of_the_mean_size": 8.6, "mean_absolute_difference_in_changes_between_members_as_percent_of_their_mean_size": 20.4}, "ωB97M-V against RPA+rSE": {"on_each_member's_sign": {"agree": 3, "disagree": 0}, "on_each_pair's_order": {"agree": 3, "disagree": 0}, "mean_difference": -0.217, "mean_absolute_difference_as_percent_of_the_mean_size": 13.0, "mean_absolute_difference_in_changes_between_members_as_percent_of_their_mean_size": 11.7}}}]}